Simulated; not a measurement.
{"material": "Fm-3m Th(111) on R-3m RbSmSe₂(10-14)", "family": "metals on semiconductors and insulators", "design": {"substrate": "RbSmSe2", "film": "Th", "fit": 1}, "method": "One abrupt interface between two stoichiometric slabs in vacuum, at 0 K, with the film strained to the substrate. Indices are on the axes of each space group's standard setting. Each crystal was relaxed beforehand in r²SCAN+rVV10 in VASP. The learned potential PET-MAD ranked its faces and endings, and with D3 chose the arrangement, and but for magnetic metals and some other magnets set the film's thinning and inner displacements and each slab's far face, which DFT holds as they are. r²SCAN+rVV10 in our DFT code (PAW, 480 eV, dipole correction) relaxed up to 6 Å on each side of the interface, and the same atoms of each slab alone, for up to three pairs of endings. The values are those of the pair with the highest work of separation less the cost of its two cuts, which is the potential's less what the bare slabs gain in DFT. That pair's bare film is then compared, by its shape, with a table, made once beforehand, of the substrates that this library's calculations relaxed for the same cut of its face. Here the most like of them lies clearly above the lowest in a cell that tiles this one, of those with no more paired anions. So the film is also started from that lowest slab, strained to fit, and relaxed and run in the same way as the search's. It ends 0.18 J/m² lower, so the work of separation, the film's bare levels and the dipole are that film's. Band edges are those of the unstrained bulk crystals in HSE06, plus any spin–orbit shift, lined up by the atoms' potentials in each slab's middle, and followed to the interface along any field there. The spin–orbit shifts of RbSmSe₂ are from r²SCAN in VASP.", "check_against_measurements": {"summary": "The barriers were compared with published measurements on 249 pairs, whatever face was measured and with a pair's two barriers related by its measured gap, and were 0.45 eV off for electrons and 0.53 for holes (root mean square), with the largest misses on wide gaps. Their differences between two substrates under one metal beat predicting none, though for electrons only narrowly without the gaps of over 5 eV, but those between two metals on one substrate didn't: they were 0.44 eV off against 0.38, though 70% of those measured at 0.2 eV or more had the right sign. The works were compared with those of 62 pairs, mostly from liquid drops on ceramics or glass and then raised by 28% (the median by which the solid metals' calculated surface energies exceed their liquids' measured surface tensions), and were 0.76 J/m² too high on average, most of all on nitrides, SiC and diamond, and their differences were worse than predicting none (1.04 against 0.54 J/m²). The dipole is unchecked. Where two metals' barriers were calculated to differ by 0.65 eV or more, the measured difference was typically a third of that, so a ranking of metals is the calculation's, and may not hold in real contacts. The 25 electron barriers that were calculated at 0.6 eV or less, with 1.5 eV or more for holes, were 0.5 eV too low on average. About a fifth of the library was added after this comparison: most of its magnets, ordered alloys and semimetals, every crystal of over 24 atoms, and those with Pr, Nd or a noble gas. Eleven electron barriers with those metals, seven of them Cr's, were then 0.77 eV off, or 0.43 without Cr on BN, which was 2.2 eV too low. Three more were stopped unfinished.", "properties": {"electron barrier": {"bar": "missed, with an error in a change of substrate of 0.63 eV, against a bar of 0.40 and 1.31 for predicting no change", "least_change_taken_as_resolved": "0.65 eV"}, "hole barrier": {"bar": "missed, with an error in a change of substrate of 0.80 eV, against a bar of 0.40 and 1.71 for predicting no change", "least_change_taken_as_resolved": "0.8 eV"}}, "failed": {"a barrier's change between two metals on one substrate": "an error of 0.44 eV, against a bar of 0.40 and 0.38 for predicting no change", "work of separation": "an error in a change of 1.04 J/m², against a bar of 0.45 and 0.54 for predicting no change"}}, "known_limit": "Against measurements of liquid metals on crystals with a gap, this method's works of separation did worse than predicting no change. They are those of ideal, clean faces, and can be many times the measured ones, above all on diamond, SiC and nitrides. Where our DFT code holds a lanthanide's 4f shell in the core, it uses pslibrary's PAW files with an added f projector. That projector was set by agreement with VASP, so a repeat in VASP isn't wholly independent. Our DFT code often warns that a k-mesh, which is shifted off Γ, lacks the crystal's symmetry. For 107 bulk crystals with that warning, the HSE06 gaps were within 0.1 eV of VASP's. Its effect on the slabs is untested.", "warnings": ["The 4f electrons of Sm are held in the core, as for a trivalent atom, by pslibrary's PAW files with an added f projector that was set by agreement with VASP.", "Nothing tests how far the two crystals would react in time, or whether this interface could be grown. Other faces, endings or oxygen contents can give very different values."], "caution": "Some of these results are doubtful; see the notes after them.", "substrate": {"formula": "RbSmSe2", "space_group": "R-3m", "lattice_lengths_A": [4.289, 4.289, 23.726], "face": "(10-14)", "cells_in_the_ending": 1, "outer_planes_before_relaxing": "RbSmSe, Se at 0.4 Å", "on_the_relaxed_bare_face": "each element's outermost atom lies at a depth of 0.0 Å for Rb, 0.0 Å for Se and 0.4 Å for Sm", "hse06_gap_eV": 2.51, "r2scan_rvv10_gap_without_spin_orbit_coupling_eV": 2.19, "spin_orbit_coupling_included": true, "bare_ionisation_energy_eV": 4.91, "bare_electron_affinity_eV": 2.4}, "film": {"formula": "Th", "space_group": "Fm-3m", "lattice_lengths_A": [5.022, 5.022, 5.022], "face": "(111)", "cells_in_the_ending": 1, "outer_planes_before_relaxing": "Th, Th at 2.9 Å", "note": "The lattice lengths are the unstrained crystal's, and the bare levels the strained film's.", "bare_work_function_eV": 3.61}, "fit": "11 cells of Th(111) on 3 of RbSmSe₂(10-14), with [2-31] along [20-2-1], in 120.1 Å² and 116 atoms; the film is strained by +2.7% and −2.7% in the plane", "values": {"electron_barrier_eV": 0.26, "hole_barrier_eV": 2.25, "work_of_separation_J_per_m2": null, "shortest_distance_across_A": 3.09, "interface_dipole_eV": 0.96}, "standard_errors": {}, "definitions": {"electron_barrier_eV": "The substrate's conduction edge less the Fermi level.", "hole_barrier_eV": "The Fermi level less the substrate's valence edge.", "work_of_separation_J_per_m2": "The energy to part the interface into two relaxed slabs, with the film still strained.", "shortest_distance_across_A": "The shortest distance between an atom of the substrate and one of the film.", "interface_dipole_eV": "How far joining raises the film's levels against the substrate's, from where a common vacuum level puts them."}, "search": ["RbSmSe₂ ends, before relaxing and in one cell of its face, in RbSmSe, Se at 0.4 Å", "the potential has no spin, and was given Y in place of Sm"], "other_endings": [], "bonding": "shortest distance across 3.09 Å (Th–Se, the film's atom first); contacts within 1.17 times their covalent radii and 0.7 Å of both atoms' shortest: Th–Se 10.0 per nm² at 3.09–3.79 Å, Th–Sm 5.8 per nm² at 3.50–4.11 Å, Th–Rb 2.5 per nm² at 3.75–3.90 Å", "structure": {"cell_A": [[0.0, 9.331, 0.0], [-12.867, 0.0, 0.0], [0.0, 0.0, 40.32]], "symbols": "Se Rb Sm Se Se Rb Sm Se Se Rb Sm Se Se Rb Sm Se Se Rb Sm Se Se Rb Sm Se Se Rb Sm Se Se Rb Sm Se Se Rb Sm Se Se Rb Sm Se Se Rb Sm Se Se Rb Sm Se Se Rb Sm Se Se Rb Sm Se Se Rb Sm Se Se Rb Sm Se Se Rb Sm Se Se Rb Sm Se Th Th Th Th Th Th Th Th Th Th Th Th Th Th Th Th Th Th Th Th Th Th Th Th Th Th Th Th Th Th Th Th Th Th Th Th Th Th Th Th Th Th Th Th", "substrate_atoms": 72, "positions_from_the_learned_potential_A": [[-4.29, 2.34, 6.52], [-6.43, 8.87, 6.55], [-6.43, 4.13, 6.99], [-8.58, 6.13, 6.97], [-6.43, 4.21, 9.74], [-8.58, 1.47, 9.81], [-8.58, 6.2, 9.84], [-6.44, 8.13, 10.05], [-4.29, 6.08, 12.73], [-6.43, 3.42, 12.94], [-6.43, 8.08, 12.94], [-8.58, 0.76, 13.14], [-6.43, 8.05, 15.88], [-8.58, 5.39, 16.08], [-8.58, 0.72, 16.08], [-6.43, 2.73, 16.29], [-4.27, 0.7, 18.95], [-6.43, 7.29, 19.2], [-6.42, 2.66, 19.16], [-8.56, 4.61, 19.33], [-6.39, 2.55, 22.17], [-8.63, 9.22, 22.11], [-8.52, 4.47, 22.15], [-6.54, 6.53, 22.82], [-12.87, 2.34, 6.52], [-2.14, 8.87, 6.55], [-2.15, 4.13, 6.99], [-4.29, 6.13, 6.97], [-2.15, 4.21, 9.74], [-4.29, 1.47, 9.81], [-4.29, 6.2, 9.84], [-2.15, 8.13, 10.05], [-0.0, 6.08, 12.73], [-2.14, 3.42, 12.94], [-2.14, 8.08, 12.94], [-4.29, 0.76, 13.14], [-2.14, 8.05, 15.88], [-4.29, 5.39, 16.08], [-4.29, 0.72, 16.08], [-2.14, 2.73, 16.29], [-0.02, 0.69, 18.96], [-2.12, 7.28, 19.18], [-2.15, 2.65, 19.11], [-4.27, 4.6, 19.44], [-2.21, 2.59, 22.5], [-4.28, 9.13, 22.01], [-4.3, 4.6, 22.31], [-1.99, 6.49, 22.7], [-8.58, 2.34, 6.52], [-10.72, 8.87, 6.55], [-10.72, 4.13, 6.99], [-0.0, 6.13, 6.97], [-10.72, 4.21, 9.74], [-0.0, 1.47, 9.81], [-0.0, 6.2, 9.84], [-10.72, 8.13, 10.05], [-8.58, 6.08, 12.73], [-10.72, 3.42, 12.94], [-10.72, 8.08, 12.94], [-12.87, 0.76, 13.14], [-10.72, 8.05, 15.88], [-12.87, 5.39, 16.08], [-12.87, 0.72, 16.08], [-10.72, 2.73, 16.29], [-8.57, 0.68, 18.95], [-10.72, 7.27, 19.18], [-10.71, 2.65, 19.13], [-0.03, 4.59, 19.35], [-10.72, 2.55, 22.04], [-12.8, 9.19, 22.07], [-0.01, 4.46, 22.18], [-10.68, 6.35, 22.63], [-5.52, 3.57, 33.8], [-3.57, 3.48, 30.99], [-2.22, 2.25, 28.2], [-2.01, 4.51, 25.21], [-7.86, 1.03, 33.8], [-5.91, 0.94, 30.99], [-4.48, 9.06, 28.19], [-4.16, 1.94, 25.1], [-6.69, 6.96, 33.8], [-4.74, 6.88, 30.99], [-3.3, 5.69, 28.2], [-2.93, 7.83, 25.38], [-11.37, 1.88, 33.8], [-9.41, 1.79, 30.99], [-8.01, 0.55, 28.18], [-7.55, 2.5, 25.19], [-10.2, 7.81, 33.8], [-8.25, 7.73, 30.99], [-6.86, 6.54, 28.26], [-6.35, 8.55, 25.39], [-9.03, 4.42, 33.8], [-7.08, 4.33, 30.99], [-5.64, 3.03, 28.19], [-5.5, 5.2, 25.55], [-2.01, 2.72, 33.8], [-0.06, 2.64, 30.99], [-11.54, 1.51, 28.21], [-10.84, 3.52, 25.03], [-0.84, 8.66, 33.8], [-11.75, 8.57, 30.99], [-10.36, 7.29, 28.21], [-10.17, 0.14, 25.62], [-12.54, 5.27, 33.8], [-10.58, 5.18, 30.99], [-9.1, 3.96, 28.11], [-8.87, 6.27, 25.23], [-4.35, 0.18, 33.8], [-2.4, 0.09, 30.99], [-0.89, 8.22, 28.13], [-0.71, 1.35, 25.35], [-3.18, 6.12, 33.8], [-1.23, 6.03, 30.99], [-12.69, 4.76, 28.07], [-12.4, 6.81, 25.15]], "relaxed_positions_A": [[-4.29, 2.34, 6.52], [-6.43, 8.87, 6.55], [-6.43, 4.13, 6.99], [-8.58, 6.13, 6.97], [-6.43, 4.21, 9.74], [-8.58, 1.47, 9.81], [-8.58, 6.2, 9.84], [-6.44, 8.13, 10.05], [-4.29, 6.08, 12.73], [-6.43, 3.42, 12.94], [-6.43, 8.08, 12.94], [-8.58, 0.76, 13.14], [-6.43, 8.05, 15.88], [-8.58, 5.39, 16.08], [-8.58, 0.72, 16.08], [-6.43, 2.73, 16.29], [-4.29, 0.67, 19.0], [-6.44, 7.33, 19.25], [-6.42, 2.68, 19.23], [-8.58, 4.68, 19.35], [-6.46, 2.53, 22.19], [-8.64, 9.22, 22.15], [-8.54, 4.55, 22.21], [-6.54, 6.61, 23.0], [-12.87, 2.34, 6.52], [-2.14, 8.87, 6.55], [-2.15, 4.13, 6.99], [-4.29, 6.13, 6.97], [-2.15, 4.21, 9.74], [-4.29, 1.47, 9.81], [-4.29, 6.2, 9.84], [-2.15, 8.13, 10.05], [0.0, 6.08, 12.73], [-2.14, 3.42, 12.94], [-2.14, 8.08, 12.94], [-4.29, 0.76, 13.14], [-2.14, 8.05, 15.88], [-4.29, 5.39, 16.08], [-4.29, 0.72, 16.08], [-2.14, 2.73, 16.29], [-0.02, 0.67, 19.0], [-2.14, 7.32, 19.25], [-2.17, 2.68, 19.24], [-4.3, 4.7, 19.47], [-2.2, 2.57, 22.34], [-4.3, 9.19, 22.12], [-4.3, 4.6, 22.41], [-2.0, 6.52, 22.85], [-8.58, 2.34, 6.52], [-10.72, 8.87, 6.55], [-10.72, 4.13, 6.99], [-0.0, 6.13, 6.97], [-10.72, 4.21, 9.74], [-0.0, 1.47, 9.81], [-0.0, 6.2, 9.84], [-10.72, 8.13, 10.05], [-8.58, 6.08, 12.73], [-10.72, 3.42, 12.94], [-10.72, 8.08, 12.94], [-12.87, 0.76, 13.14], [-10.72, 8.05, 15.88], [-12.87, 5.39, 16.08], [-12.87, 0.72, 16.08], [-10.72, 2.73, 16.29], [-8.58, 0.66, 18.99], [-10.74, 7.33, 19.23], [-10.72, 2.66, 19.2], [-0.02, 4.67, 19.34], [-10.7, 2.57, 22.17], [-12.84, 9.28, 22.17], [0.0, 4.49, 22.2], [-10.7, 6.45, 22.84], [-5.49, 3.7, 34.12], [-3.53, 3.61, 31.31], [-2.11, 2.4, 28.42], [-1.81, 4.39, 25.36], [-7.83, 1.16, 34.12], [-5.87, 1.07, 31.31], [-4.41, 9.19, 28.42], [-4.2, 1.85, 25.47], [-6.66, 7.09, 34.12], [-4.7, 7.01, 31.31], [-3.19, 5.76, 28.43], [-3.03, 7.77, 25.53], [-11.33, 2.0, 34.12], [-9.38, 1.92, 31.31], [-7.91, 0.72, 28.44], [-7.55, 2.61, 25.27], [-10.17, 7.94, 34.12], [-8.21, 7.85, 31.31], [-6.73, 6.64, 28.45], [-6.45, 8.66, 25.58], [-9.0, 4.55, 34.12], [-7.04, 4.46, 31.31], [-5.61, 3.2, 28.44], [-5.38, 5.21, 25.69], [-1.98, 2.85, 34.12], [-0.02, 2.76, 31.31], [-11.45, 1.58, 28.46], [-11.06, 3.51, 25.28], [-0.81, 8.79, 34.12], [-11.72, 8.7, 31.31], [-10.24, 7.43, 28.42], [-9.97, 0.18, 25.74], [-12.5, 5.4, 34.12], [-10.55, 5.31, 31.31], [-9.07, 4.05, 28.35], [-8.82, 6.06, 25.42], [-4.32, 0.31, 34.12], [-2.36, 0.22, 31.31], [-0.89, 8.3, 28.42], [-0.66, 1.0, 25.7], [-3.15, 6.25, 34.12], [-1.19, 6.16, 31.31], [-12.58, 4.91, 28.35], [-12.44, 6.89, 25.35]], "largest_force_eV_per_A": 0.114}, "notes_on_the_results": {"warnings": ["Alone, the slab of Th has rearranged, moving an atom of Th by 1.9 Å. Its bare levels are that slab's, and the work is measured against it.", "Relaxation hadn't settled in the joined cell (0.11 eV/Å).", "The joined cell is the search's own, and wasn't started again from the lower bare film, so it may not be the lowest. A lower one would have a higher work, and could have another line-up and dipole.", "The comparison with measurements had each search's own bare slabs and joined cell, so it doesn't test a work that is found this way."], "why_null": "Values of work_of_separation_J_per_m2 that aren't known to be sound are left out."}, "run_times": ["structure search with the learned potential PET-MAD and D3 (116 atoms): 128 s on 16 vCPUs (AMD EPYC).", "r²SCAN+rVV10 potentials and edges of a bulk crystal in our DFT code (4 atoms): 5 s on 16 vCPUs (AMD EPYC).", "HSE06 band edges of a bulk crystal in our DFT code (4 atoms): 21 s on 16 vCPUs (AMD EPYC).", "r²SCAN+rVV10 relaxation of a slab in our DFT code, 4 runs (44 to 116 atoms): 330 to 4,658 s each on 16 vCPUs (Intel Xeon).", "r²SCAN+rVV10 single point of a slab in our DFT code (116 atoms): 1,568 s on 60 vCPUs (Intel Xeon).", "r²SCAN+rVV10 relaxation of a slab in our DFT code (72 atoms): 190 s on 16 vCPUs (Intel Xeon).", "r²SCAN+rVV10 single point of a slab in our DFT code (72 atoms): 214 s on 16 vCPUs (Intel Xeon).", "r²SCAN+rVV10 single point of a slab in our DFT code (44 atoms): 354 s on 16 vCPUs (Intel Xeon).", "r²SCAN+rVV10 relaxation of the film that starts from the table's slab in our DFT code (44 atoms): 1,092 s on 16 vCPUs (Intel Xeon).", "r²SCAN+rVV10 single point of the film that starts from the table's slab in our DFT code (44 atoms): 246 s on 16 vCPUs (Intel Xeon).", "HSE06 band edges of RbSmSe₂, at listed points and over the zone, in our DFT code (4 atoms): 17 s on 16 vCPUs (AMD EPYC)."]}